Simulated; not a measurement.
{"material": "C2/c Bi₂Ti₄O₁₁(20-1) on Fdd2 Sr₃P₄(010)", "family": "junctions of semiconductors and insulators", "design": {"substrate": "Sr3P4", "film": "Bi2Ti4O11", "fit": 1}, "method": "One abrupt interface between two stoichiometric slabs in vacuum, at 0 K, with the film strained to the substrate. Indices are on the axes of each space group's standard setting. Each crystal was relaxed beforehand in r²SCAN+rVV10 in VASP. The learned potential PET-MAD ranked its faces and endings, and with D3 chose the arrangement, and but for magnetic metals and some other magnets set the film's thinning and inner displacements and each slab's far face, which DFT holds as they are. r²SCAN+rVV10 in our DFT code (PAW, 480 eV, dipole correction) relaxed up to 6 Å on each side of the interface, and the same atoms of each slab alone, for up to three pairs of endings. The values are those of the pair with the highest work of separation less the cost of its two cuts, which is the potential's less what the bare slabs gain in DFT. Band edges are those of the unstrained bulk crystals in HSE06, plus any spin–orbit shift from r²SCAN in VASP, lined up by the atoms' potentials in each slab's middle, and followed to the interface along any field there.", "check_against_measurements": {"summary": "The valence offsets were compared with published measurements on 103 pairs, whatever face was measured, and the conduction offsets on 40, many of them derived from measured gaps. They were 0.91 and 0.93 eV off (root mean square). Half of the valence offsets were within 0.38 eV, but 19 missed by over 1 eV, and the worst by 3.9 eV. Sorted afterwards, those with a face that is said to be made neutral by a partly filled plane, or with a warning of a field, did no better than predicting no change, and those with a gap of over 6 eV were about 1.2 eV off. The work and the dipole are unchecked. About a fifth of the library was added after this comparison: most of its magnets, ordered alloys and semimetals, every crystal of over 24 atoms, and those with Pr, Nd or a noble gas.", "properties": {"valence offset": {"bar": "missed, with a mean error in a change of 0.92 eV, against a bar of 0.35 and 1.76 for predicting no change", "least_change_taken_as_resolved": "0.95 eV"}, "conduction offset": {"bar": "missed, with a mean error in a change of 0.70 eV, against a bar of 0.35 and 1.42 for predicting no change", "least_change_taken_as_resolved": "0.95 eV"}}}, "known_limit": "Our DFT code often warns that a k-mesh, which is shifted off Γ, lacks the crystal's symmetry. For 107 bulk crystals with that warning, the HSE06 gaps were within 0.1 eV of VASP's. Its effect on the slabs is untested.", "warnings": ["Only those faces of Bi₂Ti₄O₁₁ that have small cells were tried, so it may have one of lower energy.", "Nothing tests how far the two crystals would react in time, or whether this interface could be grown. Other faces, endings or oxygen contents can give very different values."], "caution": "Some of these results are doubtful; see the notes after them.", "substrate": {"formula": "Sr3P4", "space_group": "Fdd2", "lattice_lengths_A": [14.271, 17.356, 5.837], "face": "(010)", "cells_in_the_ending": 1, "outer_planes_before_relaxing": "SrP, SrP₂ at 1.4 Å, SrP at 2.8 Å", "on_the_relaxed_bare_face": "each element's outermost atom lies at a depth of 0.0 Å for Sr and 0.0 Å for P", "hse06_gap_eV": 1.5, "r2scan_rvv10_gap_without_spin_orbit_coupling_eV": 1.08, "spin_orbit_coupling_included": true, "bare_ionisation_energy_eV": 3.76, "bare_electron_affinity_eV": 2.26}, "film": {"formula": "Bi2Ti4O11", "space_group": "C2/c", "lattice_lengths_A": [14.6, 3.801, 14.941], "face": "(20-1)", "cells_in_the_ending": 1, "outer_planes_before_relaxing": "O, BiTiO at 0.4 Å, O₂ at 1.3 Å, TiO₃ at 1.8 Å (the cut goes through a plane of BiTiO₂, and leaves it partly filled, with O)", "on_the_relaxed_bare_face": "each element's outermost atom lies at a depth of 0.0 Å for O, 0.5 Å for Ti and 0.6 Å for Bi", "note": "The lattice lengths are the unstrained crystal's, and the bare levels the strained film's.", "hse06_gap_eV": 3.56, "r2scan_rvv10_gap_without_spin_orbit_coupling_eV": 2.52, "spin_orbit_coupling_included": true, "bare_ionisation_energy_eV": 6.93, "bare_electron_affinity_eV": 3.37}, "fit": "2 cells of Bi₂Ti₄O₁₁(20-1) on 3 of Sr₃P₄(010), with [010] along [101], in 125.0 Å² and 330 atoms; the film is strained by +3.3% and −2.2% in the plane and −0.4% along its normal", "values": {"valence_offset_eV": -2.64, "conduction_offset_eV": -0.59, "work_of_separation_J_per_m2": 0.91, "shortest_distance_across_A": 2.31, "interface_dipole_eV": 0.53, "alignment": "staggered (type II), with the lower conduction edge in Bi₂Ti₄O₁₁ and the higher valence edge in Sr₃P₄"}, "standard_errors": {}, "definitions": {"valence_offset_eV": "The film's valence edge less the substrate's.", "conduction_offset_eV": "The film's conduction edge less the substrate's.", "work_of_separation_J_per_m2": "The energy to part the interface into two relaxed slabs, with the film still strained.", "shortest_distance_across_A": "The shortest distance between an atom of the substrate and one of the film.", "interface_dipole_eV": "How far joining raises the film's levels against the substrate's, from where a common vacuum level puts them."}, "search": ["the learned potential PET-MAD, with D3's dispersion, relaxed 32 placings, and has a work of separation of 1.10 J/m² for this one", "Sr₃P₄ ends, before relaxing and in one cell of its face, in SrP, SrP₂ at 1.4 Å, SrP at 2.8 Å", "Bi₂Ti₄O₁₁ ends, before relaxing and in one cell of its face, in O, BiTiO at 0.4 Å, O₂ at 1.3 Å, TiO₃ at 1.8 Å (the cut goes through a plane of BiTiO₂, and leaves it partly filled, with O)"], "other_endings": [], "bonding": "shortest distance across 2.31 Å (Ti–P, the film's atom first); contacts within 1.17 times their covalent radii and 0.7 Å of both atoms' shortest: Ti–P 1.6 per nm² at 2.31–2.62 Å, O–Sr 11.2 per nm² at 2.36–2.94 Å, Bi–P 1.6 per nm² at 2.80–2.93 Å, Ti–Sr 0.8 per nm² at 3.11 Å", "structure": {"cell_A": [[2.919, 7.136, 0.0], [-14.593, 7.136, 0.0], [0.0, 0.0, 60.48]], "symbols": "Sr P P Sr P P Sr Sr P P Sr P P Sr Sr P P Sr P P Sr Sr P P Sr P P Sr Sr P P Sr P P Sr Sr P P Sr P P Sr Sr P P Sr P P Sr Sr P P Sr P P Sr Sr P P Sr P P Sr Sr P P Sr P P Sr Sr P P Sr P P Sr Sr P P Sr P P Sr Sr P P Sr P P Sr Sr P P Sr P P Sr Sr P P Sr P P Sr Sr P P Sr P P Sr Sr P P Sr P P Sr Sr P P Sr P P Sr O Ti Bi O O O Ti O O O Ti O O O Bi Ti O O Ti Bi O O O Ti O O O Ti O O O Bi Ti O O Ti Bi O O O Ti O O O Ti O O O Bi Ti O O Ti Bi O O O Ti O O O Ti O O O Bi Ti O O Ti Bi O O O Ti O O O Ti O O O Bi Ti O O Ti Bi O O O Ti O O O Ti O O O Bi Ti O O Ti Bi O O O Ti O O O Ti O O O Bi Ti O O Ti Bi O O O Ti O O O Ti O O O Bi Ti O O Ti Bi O O O Ti O O O Ti O O O Bi Ti O O Ti Bi O O O Ti O O O Ti O O O Bi Ti O O Ti Bi O O O Ti O O O Ti O O O Bi Ti O O Ti Bi O O O Ti O O O Ti O O O Bi Ti O", "substrate_atoms": 126, "positions_from_the_learned_potential_A": [[-8.87, 7.34, 7.21], [-5.95, 8.42, 7.18], [-7.28, 9.61, 8.5], [-4.4, 10.61, 8.68], [-7.27, 11.88, 8.4], [-8.82, 5.84, 9.83], [-11.71, 7.07, 9.94], [-7.28, 10.68, 11.43], [-4.42, 9.38, 11.53], [-5.85, 8.29, 12.84], [-2.94, 7.14, 12.86], [-11.68, 5.98, 12.88], [-7.35, 12.01, 14.2], [-10.21, 10.74, 14.28], [-5.83, 7.17, 15.79], [-8.81, 8.44, 15.87], [-4.39, 9.55, 17.18], [-7.32, 10.7, 17.2], [-10.22, 11.85, 17.22], [-11.73, 5.83, 18.54], [-8.75, 7.1, 18.62], [-4.37, 10.67, 20.12], [-7.35, 9.39, 20.21], [-8.76, 8.29, 21.52], [-5.86, 7.14, 21.54], [-8.76, 5.98, 21.56], [-10.27, 12.01, 22.88], [-7.29, 10.74, 22.96], [-8.75, 7.17, 24.46], [-5.89, 8.44, 24.54], [-7.31, 9.55, 25.86], [-4.4, 10.7, 25.88], [-7.31, 11.85, 25.9], [-8.82, 5.84, 27.14], [-11.77, 7.13, 27.35], [-7.35, 10.71, 28.79], [-4.42, 9.59, 28.74], [-5.77, 8.47, 30.04], [-2.76, 7.8, 30.58], [-11.64, 6.07, 30.31], [-7.21, 12.08, 31.53], [-7.04, 9.22, 32.64], [-0.11, 0.2, 7.21], [-11.78, 8.42, 7.18], [-13.12, 9.61, 8.5], [-10.24, 10.61, 8.68], [1.49, 4.75, 8.4], [-11.74, 12.97, 9.83], [-0.03, 7.07, 9.94], [-13.12, 10.68, 11.43], [-10.26, 9.38, 11.53], [-11.68, 8.29, 12.84], [-8.78, 7.14, 12.86], [-0.01, 5.98, 12.88], [1.4, 4.88, 14.2], [-1.45, 3.6, 14.28], [-11.67, 7.17, 15.79], [-0.06, 1.31, 15.87], [-10.22, 9.55, 17.18], [1.44, 3.57, 17.2], [-1.47, 4.72, 17.22], [-0.06, 5.83, 18.54], [-11.67, 14.24, 18.62], [-10.21, 10.67, 20.12], [-13.19, 9.39, 20.21], [-0.01, 1.15, 21.52], [-11.7, 7.14, 21.54], [-11.68, 13.12, 21.56], [-1.51, 4.88, 22.88], [1.47, 3.6, 22.96], [0.01, 0.03, 24.46], [-11.73, 8.44, 24.54], [-13.14, 9.55, 25.86], [-10.24, 10.7, 25.88], [1.45, 4.72, 25.9], [-11.77, 12.93, 27.26], [0.02, 7.12, 27.42], [1.45, 3.58, 29.05], [-10.24, 9.37, 28.84], [-11.54, 8.33, 30.29], [-8.74, 7.03, 29.77], [-0.16, 6.23, 30.34], [0.82, 4.92, 31.74], [-2.03, 3.49, 33.15], [-3.03, 7.34, 7.21], [-0.11, 8.42, 7.18], [-4.36, 2.48, 8.5], [-1.49, 3.48, 8.68], [-4.35, 4.75, 8.4], [-2.98, 5.84, 9.83], [-5.87, 7.07, 9.94], [-4.36, 3.55, 11.43], [-1.51, 2.25, 11.53], [-0.01, 8.29, 12.84], [2.9, 7.14, 12.86], [-5.85, 5.98, 12.88], [-4.43, 4.88, 14.2], [-7.29, 3.6, 14.28], [0.01, 7.17, 15.79], [-2.97, 8.44, 15.87], [-1.47, 2.42, 17.18], [-4.4, 3.57, 17.2], [-7.31, 4.72, 17.22], [-5.89, 5.83, 18.54], [-2.91, 7.1, 18.62], [-1.45, 3.54, 20.12], [-4.43, 2.26, 20.21], [-2.93, 8.29, 21.52], [-0.02, 7.14, 21.54], [-2.93, 5.98, 21.56], [-7.35, 4.88, 22.88], [-4.37, 3.6, 22.96], [-2.91, 7.17, 24.46], [-0.06, 8.44, 24.54], [-4.39, 2.42, 25.86], [-1.48, 3.57, 25.88], [-4.39, 4.72, 25.9], [-2.94, 5.83, 27.16], [-5.69, 7.17, 27.25], [-4.16, 3.64, 28.87], [-1.32, 2.16, 28.83], [-2.65, 1.4, 30.39], [2.87, 7.04, 30.67], [-5.67, 6.26, 30.11], [-4.12, 5.27, 31.35], [-7.12, 4.81, 32.28], [-1.22, 5.28, 53.3], [-0.37, 6.82, 52.79], [-7.4, 11.66, 52.7], [-8.27, 5.4, 52.77], [-10.92, 6.53, 52.17], [1.22, 6.33, 52.21], [-7.14, 5.01, 51.4], [-13.89, 7.45, 51.36], [-1.24, 7.18, 51.23], [-5.08, 10.4, 51.18], [-12.03, 12.71, 51.13], [-3.93, 7.95, 51.23], [-7.6, 11.4, 50.6], [-10.37, 12.32, 50.07], [-10.98, 6.71, 50.06], [-2.63, 7.55, 50.08], [-8.1, 5.38, 49.8], [-3.35, 5.77, 49.59], [-5.94, 10.76, 49.41], [0.86, 8.07, 49.46], [1.82, 6.01, 49.46], [-0.86, 6.91, 48.7], [-5.98, 6.71, 48.44], [-11.15, 12.67, 48.23], [-3.44, 7.86, 48.18], [-7.07, 11.0, 47.98], [-13.57, 7.32, 48.02], [-4.25, 6.2, 47.91], [-9.57, 11.99, 47.58], [-0.14, 4.62, 47.35], [-2.81, 5.62, 46.68], [-0.77, 6.57, 46.6], [-8.14, 11.48, 46.58], [-12.19, 12.99, 46.56], [-10.35, 6.15, 46.2], [0.18, 0.52, 46.18], [-7.19, 5.43, 46.16], [-5.15, 6.39, 46.08], [-6.36, 10.94, 45.41], [-13.01, 7.16, 45.15], [-3.66, 5.84, 44.87], [-9.0, 11.82, 44.76], [0.55, 4.53, 44.72], [-3.08, 7.71, 44.68], [-11.38, 6.46, 44.54], [-1.98, 5.29, 44.25], [-7.13, 5.09, 44.01], [-9.87, 5.94, 43.35], [-5.98, 11.11, 43.28], [-0.56, 4.76, 43.27], [-4.65, 6.25, 43.23], [0.17, 6.58, 42.86], [-3.93, 8.06, 42.82], [-11.64, 12.42, 42.81], [-12.11, 6.89, 42.74], [1.18, 4.17, 42.08], [-2.5, 7.54, 41.85], [-10.61, 6.37, 41.55], [-1.41, 5.12, 41.41], [-5.03, 8.3, 41.36], [-8.61, 11.71, 41.33], [-0.83, 6.99, 41.22], [-8.97, 5.68, 40.95], [-11.26, 12.58, 40.68], [0.67, 6.44, 40.01], [-0.21, 0.26, 39.93], [-7.58, 5.17, 39.91], [-11.63, 6.68, 39.89], [-5.42, 10.54, 39.53], [-9.48, 12.05, 39.51], [-3.72, 6.25, 39.49], [-1.68, 7.21, 39.41], [-4.35, 8.2, 38.74], [-8.05, 11.53, 38.49], [-0.17, 6.69, 38.22], [-8.4, 5.51, 38.09], [-10.52, 12.54, 38.05], [-1.01, 4.99, 37.84], [-6.47, 10.92, 37.95], [1.55, 6.25, 37.62], [-3.58, 5.96, 37.34], [-4.77, 10.35, 36.68], [-3.9, 8.2, 36.69], [-11.67, 12.76, 36.62], [-1.18, 7.11, 36.37], [-13.65, 7.4, 36.07], [-1.85, 5.3, 36.06], [-11.25, 6.34, 36.19], [-7.1, 11.49, 36.05], [-9.9, 11.98, 35.44], [-0.68, 4.73, 34.86], [-5.61, 10.85, 35.19], [2.0, 6.08, 34.89], [-3.35, 5.37, 34.7], [-7.72, 5.28, 34.69], [1.29, 4.39, 34.41], [-5.99, 6.88, 33.56], [-11.2, 6.54, 34.1], [-14.04, 7.4, 33.0], [-9.64, 12.24, 33.19], [-4.21, 6.33, 33.42], [-2.96, 7.59, 33.08], [-2.68, 1.71, 53.3], [-1.83, 3.26, 52.79], [-8.86, 8.1, 52.7], [-6.81, 8.96, 52.77], [-9.46, 10.1, 52.17], [-0.24, 2.76, 52.21], [-5.68, 8.58, 51.4], [-12.43, 11.02, 51.36], [-2.7, 3.61, 51.23], [-6.54, 6.83, 51.18], [-13.49, 9.15, 51.13], [-5.39, 4.39, 51.23], [-9.06, 7.83, 50.6], [-11.83, 8.76, 50.07], [-9.52, 10.28, 50.06], [-4.09, 3.98, 50.08], [-6.64, 8.95, 49.8], [-1.89, 9.34, 49.59], [-7.4, 7.19, 49.41], [-0.6, 4.5, 49.46], [0.36, 2.44, 49.46], [-2.32, 3.34, 48.7], [-4.52, 10.27, 48.44], [-12.61, 9.1, 48.23], [-4.9, 4.29, 48.18], [-8.53, 7.44, 47.98], [-12.11, 10.89, 48.02], [-2.79, 9.77, 47.91], [-11.03, 8.42, 47.58], [-1.6, 1.06, 47.35], [-1.35, 9.18, 46.68], [-2.23, 3.0, 46.6], [-9.6, 7.91, 46.58], [-13.65, 9.42, 46.56], [-8.9, 9.72, 46.2], [1.64, 4.09, 46.18], [-5.73, 9.0, 46.16], [-3.69, 9.95, 46.08], [-7.82, 7.37, 45.41], [-11.56, 10.73, 45.15], [-2.2, 9.4, 44.87], [-10.46, 8.25, 44.76], [-0.91, 0.96, 44.72], [-4.54, 4.14, 44.68], [-9.92, 10.03, 44.54], [-3.44, 1.72, 44.25], [-5.67, 8.65, 44.01], [-8.42, 9.51, 43.35], [-7.44, 7.54, 43.28], [-2.02, 1.19, 43.27], [-3.2, 9.82, 43.23], [-1.28, 3.01, 42.86], [-5.39, 4.49, 42.82], [-13.1, 8.85, 42.81], [-10.65, 10.46, 42.74], [-0.28, 0.6, 42.08], [-3.95, 3.97, 41.85], [-9.15, 9.93, 41.55], [-2.87, 1.55, 41.41], [-6.48, 4.74, 41.36], [-10.07, 8.14, 41.33], [-2.29, 3.42, 41.22], [-7.51, 9.24, 40.95], [-12.72, 9.02, 40.68], [-0.79, 2.87, 40.01], [1.24, 3.83, 39.93], [-6.12, 8.74, 39.91], [-10.17, 10.25, 39.89], [-6.88, 6.98, 39.53], [-10.94, 8.48, 39.51], [-5.18, 2.69, 39.49], [-3.14, 3.64, 39.41], [-5.8, 4.63, 38.74], [-9.52, 8.0, 38.46], [-1.63, 3.08, 38.19], [-6.96, 9.08, 38.03], [-12.1, 8.98, 38.12], [-2.57, 1.41, 37.86], [-7.94, 7.33, 37.94], [-0.06, 2.47, 37.47], [-2.17, 9.46, 37.35], [-6.18, 6.8, 36.66], [-5.27, 4.59, 36.66], [-13.04, 9.3, 36.59], [-2.69, 3.53, 36.55], [-12.57, 11.12, 36.25], [-3.29, 1.75, 36.0], [-9.29, 9.74, 35.86], [-8.71, 7.42, 36.06], [-11.28, 8.81, 35.6], [-1.94, 1.51, 34.76], [-7.1, 7.16, 35.17], [0.73, 2.43, 34.66], [-4.52, 2.5, 34.74], [-6.84, 9.03, 34.99], [-0.17, 0.72, 34.56], [-4.73, 9.96, 33.69], [-9.36, 9.53, 33.68], [-11.86, 10.96, 33.48], [-11.48, 8.8, 33.36], [-2.96, 9.34, 33.5], [-5.58, 2.81, 31.93]], "relaxed_positions_A": [[-8.87, 7.34, 7.21], [-5.95, 8.42, 7.18], [-7.28, 9.61, 8.5], [-4.4, 10.61, 8.68], [-7.27, 11.88, 8.4], [-8.82, 5.84, 9.83], [-11.71, 7.07, 9.94], [-7.28, 10.68, 11.43], [-4.42, 9.38, 11.53], [-5.85, 8.29, 12.84], [-2.94, 7.14, 12.86], [-11.68, 5.98, 12.88], [-7.35, 12.01, 14.2], [-10.21, 10.74, 14.28], [-5.83, 7.17, 15.79], [-8.81, 8.44, 15.87], [-4.39, 9.55, 17.18], [-7.32, 10.7, 17.2], [-10.22, 11.85, 17.22], [-11.73, 5.83, 18.54], [-8.75, 7.1, 18.62], [-4.37, 10.67, 20.12], [-7.35, 9.39, 20.21], [-8.76, 8.29, 21.52], [-5.86, 7.14, 21.54], [-8.76, 5.98, 21.56], [-10.27, 12.01, 22.88], [-7.29, 10.74, 22.96], [-8.75, 7.17, 24.46], [-5.89, 8.44, 24.54], [-7.31, 9.55, 25.86], [-4.4, 10.7, 25.88], [-7.31, 11.85, 25.9], [-8.82, 5.84, 27.17], [-11.76, 7.13, 27.3], [-7.33, 10.68, 28.74], [-4.47, 9.6, 28.8], [-5.81, 8.38, 30.03], [-2.83, 7.62, 30.48], [-11.63, 6.09, 30.37], [-7.23, 12.02, 31.5], [-7.14, 9.15, 32.58], [-0.11, 0.2, 7.21], [-11.78, 8.42, 7.18], [-13.12, 9.61, 8.5], [-10.24, 10.61, 8.68], [1.49, 4.75, 8.4], [-11.74, 12.97, 9.83], [-0.03, 7.07, 9.94], [-13.12, 10.68, 11.43], [-10.26, 9.38, 11.53], [-11.68, 8.29, 12.84], [-8.78, 7.14, 12.86], [-0.01, 5.98, 12.88], [1.4, 4.88, 14.2], [-1.45, 3.6, 14.28], [-11.67, 7.17, 15.79], [-0.06, 1.31, 15.87], [-10.22, 9.55, 17.18], [1.44, 3.57, 17.2], [-1.47, 4.72, 17.22], [-0.06, 5.83, 18.54], [-11.67, 14.24, 18.62], [-10.21, 10.67, 20.12], [-13.19, 9.39, 20.21], [-0.01, 1.15, 21.52], [-11.7, 7.14, 21.54], [-11.68, 13.12, 21.56], [-1.51, 4.88, 22.88], [1.47, 3.6, 22.96], [0.01, 0.03, 24.46], [-11.73, 8.44, 24.54], [-13.14, 9.55, 25.86], [-10.24, 10.7, 25.88], [1.45, 4.72, 25.9], [-11.73, 12.95, 27.24], [0.03, 7.12, 27.41], [1.45, 3.57, 28.96], [-10.24, 9.38, 28.87], [-11.45, 8.39, 30.39], [-8.71, 7.06, 29.77], [-0.19, 6.01, 30.32], [1.06, 4.83, 31.71], [-1.51, 3.16, 32.37], [-3.03, 7.34, 7.21], [-0.11, 8.42, 7.18], [-4.36, 2.48, 8.5], [-1.49, 3.48, 8.68], [-4.35, 4.75, 8.4], [-2.98, 5.84, 9.83], [-5.87, 7.07, 9.94], [-4.36, 3.55, 11.43], [-1.51, 2.25, 11.53], [-0.01, 8.29, 12.84], [2.9, 7.14, 12.86], [-5.85, 5.98, 12.88], [-4.43, 4.88, 14.2], [-7.29, 3.6, 14.28], [0.01, 7.17, 15.79], [-2.97, 8.44, 15.87], [-1.47, 2.42, 17.18], [-4.4, 3.57, 17.2], [-7.31, 4.72, 17.22], [-5.89, 5.83, 18.54], [-2.91, 7.1, 18.62], [-1.45, 3.54, 20.12], [-4.43, 2.26, 20.21], [-2.93, 8.29, 21.52], [-0.02, 7.14, 21.54], [-2.93, 5.98, 21.56], [-7.35, 4.88, 22.88], [-4.37, 3.6, 22.96], [-2.91, 7.17, 24.46], [-0.06, 8.44, 24.54], [-4.39, 2.42, 25.86], [-1.48, 3.57, 25.88], [-4.39, 4.72, 25.9], [-2.93, 5.83, 27.18], [-5.69, 7.15, 27.22], [-4.23, 3.57, 28.83], [-1.39, 2.25, 29.08], [-2.88, 1.19, 30.33], [2.8, 7.02, 30.56], [-5.69, 6.16, 30.06], [-4.2, 5.1, 31.38], [-7.16, 4.72, 32.2], [-1.31, 5.29, 53.25], [-0.46, 6.84, 52.75], [-7.49, 11.68, 52.66], [-8.36, 5.41, 52.73], [-11.01, 6.54, 52.12], [1.13, 6.34, 52.17], [-7.23, 5.02, 51.36], [-13.98, 7.46, 51.32], [-1.33, 7.19, 51.18], [-5.17, 10.41, 51.14], [-12.12, 12.73, 51.08], [-4.02, 7.97, 51.19], [-7.69, 11.41, 50.56], [-10.46, 12.34, 50.02], [-11.07, 6.73, 50.02], [-2.72, 7.56, 50.03], [-8.18, 5.4, 49.75], [-3.44, 5.78, 49.55], [-6.03, 10.77, 49.37], [0.77, 8.08, 49.41], [1.73, 6.03, 49.42], [-0.95, 6.92, 48.65], [-6.06, 6.72, 48.39], [-11.24, 12.68, 48.18], [-3.53, 7.88, 48.14], [-7.16, 11.02, 47.94], [-13.66, 7.33, 47.98], [-4.34, 6.21, 47.87], [-9.66, 12.01, 47.54], [-0.23, 4.64, 47.31], [-2.9, 5.63, 46.64], [-0.86, 6.59, 46.56], [-8.23, 11.5, 46.54], [-12.28, 13.0, 46.52], [-10.44, 6.16, 46.15], [0.09, 0.53, 46.14], [-7.28, 5.44, 46.11], [-5.24, 6.4, 46.04], [-6.45, 10.96, 45.36], [-13.1, 7.17, 45.11], [-3.75, 5.85, 44.83], [-9.09, 11.84, 44.72], [0.46, 4.54, 44.68], [-3.17, 7.72, 44.64], [-11.47, 6.48, 44.5], [-2.07, 5.3, 44.21], [-7.22, 5.1, 43.97], [-9.96, 5.95, 43.31], [-6.07, 11.12, 43.23], [-0.65, 4.78, 43.23], [-4.74, 6.26, 43.19], [0.09, 6.59, 42.82], [-4.02, 8.07, 42.78], [-11.73, 12.43, 42.77], [-12.2, 6.91, 42.69], [1.09, 4.18, 42.04], [-2.58, 7.56, 41.81], [-10.7, 6.38, 41.5], [-1.49, 5.13, 41.37], [-5.11, 8.32, 41.32], [-8.7, 11.73, 41.28], [-0.92, 7.0, 41.18], [-9.06, 5.69, 40.9], [-11.35, 12.6, 40.64], [0.58, 6.46, 39.97], [-0.3, 0.28, 39.89], [-7.67, 5.19, 39.87], [-11.72, 6.69, 39.85], [-5.51, 10.56, 39.48], [-9.57, 12.06, 39.47], [-3.8, 6.27, 39.45], [-1.77, 7.22, 39.37], [-4.43, 8.21, 38.7], [-8.15, 11.54, 38.46], [-0.24, 6.7, 38.1], [-8.48, 5.51, 38.07], [-10.6, 12.63, 38.04], [-1.05, 4.98, 37.75], [-6.56, 10.94, 37.87], [1.48, 6.3, 37.56], [-3.67, 5.98, 37.35], [-4.89, 10.33, 36.64], [-3.97, 8.22, 36.66], [-11.72, 12.79, 36.53], [-1.24, 7.1, 36.32], [-13.68, 7.43, 35.99], [-1.92, 5.28, 35.92], [-11.45, 6.36, 36.14], [-7.17, 11.48, 36.02], [-10.02, 11.97, 35.45], [-0.78, 4.77, 34.7], [-5.7, 10.83, 35.12], [1.99, 6.13, 34.8], [-3.54, 5.51, 34.82], [-7.78, 5.25, 34.64], [1.24, 4.43, 34.3], [-6.07, 6.86, 33.49], [-11.34, 6.54, 34.04], [-14.78, 8.05, 32.77], [-9.57, 12.15, 33.02], [-4.32, 6.26, 33.37], [-3.05, 7.5, 32.98], [-2.76, 1.72, 53.25], [-1.92, 3.27, 52.75], [-8.95, 8.11, 52.66], [-6.9, 8.98, 52.73], [-9.55, 10.11, 52.12], [-0.33, 2.78, 52.17], [-5.77, 8.59, 51.36], [-12.52, 11.03, 51.32], [-2.79, 3.63, 51.18], [-6.63, 6.85, 51.14], [-13.58, 9.16, 51.08], [-5.48, 4.4, 51.19], [-9.15, 7.84, 50.56], [-11.92, 8.77, 50.02], [-9.61, 10.29, 50.02], [-4.18, 3.99, 50.03], [-6.73, 8.97, 49.75], [-1.98, 9.35, 49.55], [-7.49, 7.21, 49.37], [-0.69, 4.51, 49.41], [0.27, 2.46, 49.42], [-2.41, 3.35, 48.65], [-4.6, 10.29, 48.39], [-12.7, 9.12, 48.18], [-4.99, 4.31, 48.14], [-8.62, 7.45, 47.94], [-12.2, 10.9, 47.98], [-2.88, 9.78, 47.87], [-11.12, 8.44, 47.54], [-1.69, 1.07, 47.31], [-1.44, 9.2, 46.64], [-2.32, 3.02, 46.56], [-9.69, 7.93, 46.54], [-13.73, 9.44, 46.52], [-8.98, 9.73, 46.15], [1.55, 4.1, 46.14], [-5.82, 9.01, 46.11], [-3.78, 9.97, 46.04], [-7.91, 7.39, 45.36], [-11.64, 10.74, 45.11], [-2.29, 9.42, 44.83], [-10.55, 8.27, 44.72], [-1.0, 0.98, 44.68], [-4.63, 4.15, 44.64], [-10.01, 10.05, 44.5], [-3.53, 1.73, 44.21], [-5.76, 8.67, 43.97], [-8.5, 9.52, 43.31], [-7.53, 7.55, 43.23], [-2.11, 1.21, 43.23], [-3.28, 9.83, 43.19], [-1.37, 3.02, 42.82], [-5.48, 4.51, 42.78], [-13.19, 8.87, 42.77], [-10.74, 10.47, 42.69], [-0.36, 0.62, 42.04], [-4.04, 3.99, 41.81], [-9.24, 9.95, 41.5], [-2.95, 1.57, 41.37], [-6.57, 4.75, 41.32], [-10.16, 8.16, 41.28], [-2.37, 3.44, 41.18], [-7.6, 9.26, 40.9], [-12.81, 9.03, 40.64], [-0.88, 2.89, 39.97], [1.16, 3.84, 39.89], [-6.21, 8.75, 39.87], [-10.26, 10.26, 39.85], [-6.97, 6.99, 39.48], [-11.02, 8.5, 39.47], [-5.26, 2.7, 39.45], [-3.23, 3.66, 39.37], [-5.89, 4.65, 38.7], [-9.6, 8.0, 38.44], [-1.7, 3.09, 38.1], [-7.05, 9.09, 38.02], [-12.17, 9.01, 38.12], [-2.68, 1.44, 37.82], [-8.03, 7.34, 37.88], [-0.14, 2.44, 37.45], [-2.27, 9.46, 37.34], [-6.25, 6.81, 36.6], [-5.3, 4.64, 36.61], [-13.1, 9.34, 36.51], [-2.81, 3.57, 36.51], [-12.63, 11.17, 36.27], [-3.46, 1.79, 35.97], [-9.39, 9.72, 35.76], [-8.78, 7.4, 36.04], [-11.37, 8.81, 35.6], [-2.1, 1.58, 34.78], [-7.19, 7.14, 35.11], [0.66, 2.5, 34.7], [-4.78, 2.44, 34.79], [-6.97, 9.02, 34.93], [-0.4, 0.84, 34.5], [-4.82, 9.89, 33.65], [-9.49, 9.36, 33.61], [-11.85, 10.93, 33.56], [-11.62, 8.78, 33.29], [-3.07, 9.24, 33.41], [-5.67, 2.74, 31.86]], "largest_force_eV_per_A": 0.049}, "notes_on_the_results": {"warnings": ["Bi₂Ti₄O₁₁'s bare levels, and so the dipole, are those of its partly filled plane, and may be far from a real surface's. So may the line-up, where the crystals hardly bond.", "The joined cell has rearranged, moving an atom of Sr in Sr₃P₄ by 3.6 Å and an atom of O in Bi₂Ti₄O₁₁ by 1.9 Å, and another search could end elsewhere.", "The crystals have begun to react or mix, and the values include that. These atoms have lost at least half of their shortest bonds to their own crystal, and are bonded to the other: 1 Sr of Sr₃P₄ (from P to O), 1 O of Bi₂Ti₄O₁₁ (from Bi to Sr) and 1 O of Bi₂Ti₄O₁₁ (from Ti to Sr)."]}, "run_times": ["structure search with the learned potential PET-MAD and D3 (330 atoms): 1,299 s on 16 vCPUs (AMD EPYC).", "r²SCAN+rVV10 potentials and edges of a bulk crystal in our DFT code, 2 runs (14 to 34 atoms): 8 to 15 s each on 16 vCPUs (AMD EPYC).", "HSE06 band edges of a bulk crystal in our DFT code (14 atoms): 17 s on 16 vCPUs (AMD EPYC).", "HSE06 band edges of a bulk crystal in our DFT code (34 atoms): 14 s on 60 vCPUs (AMD EPYC).", "r²SCAN+rVV10 relaxation of a slab in our DFT code, 5 runs (126 to 330 atoms): 248 to 3,952 s each on 16 vCPUs (Intel Xeon).", "r²SCAN+rVV10 single point of a slab in our DFT code (330 atoms): 471 s on 60 vCPUs (Intel Xeon).", "r²SCAN+rVV10 single point of a slab in our DFT code, 2 runs (126 to 204 atoms): 150 to 256 s each on 16 vCPUs (Intel Xeon)."]}